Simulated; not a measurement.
{"material": "Cmcm Nb₂B₃(010) on Pnma SrZnO₂(101)", "family": "metals on semiconductors and insulators", "design": {"substrate": "SrZnO2", "film": "Nb2B3", "fit": 1}, "method": "One abrupt interface between two stoichiometric slabs in vacuum, at 0 K, with the film strained to the substrate. Indices are on the axes of each space group's standard setting. Each crystal was relaxed beforehand in r²SCAN+rVV10 in VASP. The learned potential PET-MAD ranked its faces and endings, and with D3 chose the arrangement, and but for magnetic metals and some other magnets set the film's thinning and inner displacements and each slab's far face, which DFT holds as they are. r²SCAN+rVV10 in our DFT code (PAW, 480 eV, dipole correction) relaxed up to 6 Å on each side of the interface, and the same atoms of each slab alone, for up to three pairs of endings. The values are those of the pair with the highest work of separation less the cost of its two cuts, which is the potential's less what the bare slabs gain in DFT. Band edges are those of the unstrained bulk crystals in HSE06, plus any spin–orbit shift from r²SCAN in VASP, lined up by the atoms' potentials in each slab's middle, and followed to the interface along any field there.", "check_against_measurements": {"summary": "The barriers were compared with published measurements on 249 pairs, whatever face was measured and with a pair's two barriers related by its measured gap, and were 0.45 eV off for electrons and 0.53 for holes (root mean square), with the largest misses on wide gaps. Their differences between two substrates under one metal beat predicting none, though for electrons only narrowly without the gaps of over 5 eV, but those between two metals on one substrate didn't: they were 0.44 eV off against 0.38, though 70% of those measured at 0.2 eV or more had the right sign. The works were compared with those of 62 pairs, mostly from liquid drops on ceramics or glass and then raised by 28% (the median by which the solid metals' calculated surface energies exceed their liquids' measured surface tensions), and were 0.76 J/m² too high on average, most of all on nitrides, SiC and diamond, and their differences were worse than predicting none (1.04 against 0.54 J/m²). The dipole is unchecked. Where two metals' barriers were calculated to differ by 0.65 eV or more, the measured difference was typically a third of that, so a ranking of metals is the calculation's, and may not hold in real contacts. The 25 electron barriers that were calculated at 0.6 eV or less, with 1.5 eV or more for holes, were 0.5 eV too low on average. About a fifth of the library was added after this comparison: most of its magnets, ordered alloys and semimetals, every crystal of over 24 atoms, and those with Pr, Nd or a noble gas. Eleven electron barriers with those metals, seven of them Cr's, were then 0.77 eV off, or 0.43 without Cr on BN, which was 2.2 eV too low. Three more were stopped unfinished.", "properties": {"electron barrier": {"bar": "missed, with an error in a change of substrate of 0.63 eV, against a bar of 0.40 and 1.31 for predicting no change", "least_change_taken_as_resolved": "0.65 eV"}, "hole barrier": {"bar": "missed, with an error in a change of substrate of 0.80 eV, against a bar of 0.40 and 1.71 for predicting no change", "least_change_taken_as_resolved": "0.8 eV"}}, "failed": {"a barrier's change between two metals on one substrate": "an error of 0.44 eV, against a bar of 0.40 and 0.38 for predicting no change", "work of separation": "an error in a change of 1.04 J/m², against a bar of 0.45 and 0.54 for predicting no change"}}, "known_limit": "Against measurements of liquid metals on crystals with a gap, this method's works of separation did worse than predicting no change. They are those of ideal, clean faces, and can be many times the measured ones, above all on diamond, SiC and nitrides.", "warnings": ["Nothing tests how far the two crystals would react in time, or whether this interface could be grown. Other faces, endings or oxygen contents can give very different values."], "caution": "Some of these results are doubtful; see the notes after them.", "substrate": {"formula": "SrZnO2", "space_group": "Pnma", "lattice_lengths_A": [5.791, 3.333, 11.318], "face": "(101)", "cells_in_the_ending": 1, "outer_planes_before_relaxing": "Zn, SrO₂ at 0.6 Å, ZnO₂ at 1.2 Å, Sr at 1.9 Å", "on_the_relaxed_bare_face": "each element's outermost atom lies at a depth of 0.0 Å for Zn, 0.4 Å for O and 0.5 Å for Sr", "hse06_gap_eV": 3.86, "r2scan_rvv10_gap_without_spin_orbit_coupling_eV": 2.74, "spin_orbit_coupling_included": true, "bare_ionisation_energy_eV": 5.33, "bare_electron_affinity_eV": 1.48}, "film": {"formula": "Nb2B3", "space_group": "Cmcm", "lattice_lengths_A": [3.302, 19.476, 3.123], "face": "(010)", "cells_in_the_ending": 1, "outer_planes_before_relaxing": "Nb, B at 0.7 Å, B at 1.7 Å, Nb at 2.6 Å", "on_the_relaxed_bare_face": "each element's outermost atom lies at a depth of 0.0 Å for Nb and 0.7 Å for B", "note": "The lattice lengths are the unstrained crystal's, and the bare levels the strained film's.", "bare_work_function_eV": 4.05}, "fit": "4 cells of Nb₂B₃(010) on 1 of SrZnO₂(101), with [100] along [010], in 42.4 Å² and 144 atoms; the film is strained by +1.8% and +0.9% in the plane and −0.5% along its normal", "values": {"electron_barrier_eV": 0.27, "hole_barrier_eV": 3.59, "work_of_separation_J_per_m2": 2.54, "shortest_distance_across_A": 2.04, "interface_dipole_eV": 2.31}, "standard_errors": {"electron_barrier_eV": 0.2, "hole_barrier_eV": 0.2, "interface_dipole_eV": 0.2}, "definitions": {"electron_barrier_eV": "The substrate's conduction edge less the Fermi level.", "hole_barrier_eV": "The Fermi level less the substrate's valence edge.", "work_of_separation_J_per_m2": "The energy to part the interface into two relaxed slabs, with the film still strained.", "shortest_distance_across_A": "The shortest distance between an atom of the substrate and one of the film.", "interface_dipole_eV": "How far joining raises the film's levels against the substrate's, from where a common vacuum level puts them.", "standard_errors": "Rough allowances for tied endings, a field in a slab, charge in r²SCAN's bands or a semimetal's gap on the k-mesh. They aren't statistical, and leave out the method's own error."}, "search": ["the learned potential PET-MAD, with D3's dispersion, relaxed 32 placings of 2 pairs of endings, and has a work of separation of 2.71 J/m² for this one", "SrZnO₂ ends, before relaxing and in one cell of its face, in Zn, SrO₂ at 0.6 Å, ZnO₂ at 1.2 Å, Sr at 1.9 Å", "Nb₂B₃ ends, before relaxing and in one cell of its face, in Nb, B at 0.7 Å, B at 1.7 Å, Nb at 2.6 Å"], "other_endings": ["in the same DFT with SrZnO₂ ending in Sr, ZnO₂ at 0.7 Å, SrO₂ at 1.3 Å, Zn at 1.9 Å, which ranks 0.10 J/m² behind: electron barrier 0.37 eV, hole barrier 3.48 eV, dipole +2.45 eV and work of separation 2.47 J/m², with a bare ionisation energy of 5.08 eV for SrZnO₂ and Nb–O nearest across (its joined cell's furthest atom, of Zn, moved 1.77 Å; less sure, for a field in a slab and a rearranged joined cell)"], "bonding": "shortest distance across 2.04 Å (Nb–O, the film's atom first); contacts within 1.17 times their covalent radii and 0.7 Å of both atoms' shortest: Nb–O 11.8 per nm² at 2.04–2.59 Å, B–Zn 2.4 per nm² at 2.23 Å, Nb–Zn 18.9 per nm² at 2.62–3.00 Å, B–Sr 2.4 per nm² at 3.01 Å", "structure": {"cell_A": [[3.333, 0.0, 0.0], [0.0, 12.714, 0.0], [0.0, 0.0, 51.84]], "symbols": "Zn Sr O O O O Zn Sr Sr Zn O O O O Sr Zn Zn Sr O O O O Zn Sr Sr Zn O O O O Sr Zn Zn Sr O O O O Zn Sr Sr Zn O O O O Sr Zn Zn Sr O O O O Zn Sr Sr Zn O O O O Sr Zn Nb B B Nb B B Nb B B Nb Nb B B Nb B B Nb B B Nb Nb B B Nb B B Nb B B Nb Nb B B Nb B B Nb B B Nb Nb B B Nb B B Nb B B Nb Nb B B Nb B B Nb B B Nb Nb B B Nb B B Nb B B Nb Nb B B Nb B B Nb B B Nb", "substrate_atoms": 64, "positions_from_the_learned_potential_A": [[2.5, 7.34, 6.76], [2.5, 0.73, 7.3], [2.5, 5.58, 7.32], [0.83, 8.26, 7.14], [0.83, 11.75, 7.66], [0.83, 2.61, 7.64], [2.5, 3.74, 7.73], [2.5, 9.91, 8.29], [0.83, 6.05, 9.11], [0.83, 12.22, 9.62], [2.5, 0.56, 9.82], [2.5, 4.25, 9.79], [2.5, 7.74, 10.15], [0.83, 10.41, 10.28], [0.83, 2.43, 10.38], [0.83, 8.5, 10.87], [2.5, 4.74, 11.67], [2.5, 10.81, 12.19], [2.5, 2.81, 12.27], [0.83, 5.5, 12.41], [0.83, 8.9, 12.79], [0.83, 12.67, 12.83], [2.5, 1.01, 13.01], [2.5, 7.11, 13.55], [0.83, 3.44, 14.17], [0.83, 9.54, 14.71], [2.5, 10.59, 14.89], [2.5, 1.65, 14.93], [2.5, 5.05, 15.31], [0.83, 7.74, 15.45], [0.83, 12.45, 15.53], [0.83, 5.81, 16.06], [2.5, 2.11, 16.82], [2.5, 8.18, 17.35], [2.5, 0.17, 17.43], [0.83, 2.86, 17.57], [0.83, 6.27, 17.95], [0.83, 10.03, 17.99], [2.5, 11.09, 18.16], [2.5, 4.47, 18.7], [0.83, 0.81, 19.33], [0.83, 6.9, 19.87], [2.5, 7.95, 20.05], [2.5, 11.72, 20.09], [2.5, 2.41, 20.46], [0.83, 5.1, 20.6], [0.83, 9.81, 20.68], [0.83, 3.13, 21.16], [2.5, 12.13, 22.0], [2.5, 5.21, 22.54], [2.5, 10.1, 22.62], [0.84, 0.08, 22.78], [0.83, 3.48, 23.05], [0.83, 7.29, 22.84], [2.5, 8.21, 22.59], [2.5, 1.85, 23.82], [0.84, 10.66, 24.56], [0.83, 4.25, 26.0], [2.5, 5.36, 25.34], [2.5, 8.95, 25.6], [2.5, 12.26, 25.53], [0.85, 2.34, 25.73], [0.84, 7.18, 25.29], [0.83, 0.53, 26.28], [0.84, 7.17, 45.08], [2.5, 8.76, 44.39], [2.5, 7.17, 43.45], [0.84, 8.76, 42.55], [2.5, 7.17, 41.67], [2.5, 8.76, 40.78], [0.84, 7.17, 39.91], [2.5, 8.76, 39.0], [2.5, 7.17, 38.04], [0.83, 8.76, 37.32], [2.5, 7.17, 35.48], [0.83, 8.76, 34.76], [0.84, 7.17, 33.79], [2.5, 8.76, 32.89], [0.84, 7.17, 32.01], [0.84, 8.75, 31.13], [2.5, 7.19, 30.23], [0.84, 8.76, 29.33], [0.84, 7.22, 28.35], [2.5, 8.85, 27.62], [0.84, 10.35, 45.08], [2.5, 11.94, 44.39], [2.5, 10.35, 43.45], [0.84, 11.94, 42.55], [2.5, 10.35, 41.67], [2.5, 11.94, 40.78], [0.84, 10.35, 39.91], [2.5, 11.94, 39.0], [2.5, 10.35, 38.04], [0.83, 11.94, 37.32], [2.5, 10.35, 35.48], [0.83, 11.94, 34.76], [0.84, 10.35, 33.79], [2.5, 11.94, 32.89], [0.84, 10.34, 32.03], [0.84, 11.94, 31.14], [2.5, 10.33, 30.28], [0.84, 11.92, 29.37], [0.83, 10.33, 28.43], [2.5, 11.85, 27.76], [0.84, 0.81, 45.08], [2.5, 2.4, 44.39], [2.5, 0.81, 43.45], [0.84, 2.4, 42.55], [2.5, 0.81, 41.67], [2.5, 2.4, 40.78], [0.84, 0.82, 39.91], [2.5, 2.4, 39.0], [2.5, 0.81, 38.04], [0.83, 2.4, 37.32], [2.5, 0.82, 35.48], [0.83, 2.4, 34.76], [0.84, 0.82, 33.79], [2.5, 2.4, 32.89], [0.84, 0.82, 32.02], [0.84, 2.41, 31.12], [2.5, 0.82, 30.22], [0.84, 2.41, 29.32], [0.83, 0.8, 28.44], [2.5, 2.43, 27.66], [0.84, 3.99, 45.08], [2.5, 5.58, 44.39], [2.5, 3.99, 43.45], [0.84, 5.58, 42.55], [2.5, 3.99, 41.67], [2.5, 5.58, 40.78], [0.84, 3.99, 39.91], [2.5, 5.58, 39.0], [2.5, 3.99, 38.04], [0.83, 5.58, 37.32], [2.5, 3.99, 35.48], [0.83, 5.58, 34.76], [0.84, 3.99, 33.79], [2.5, 5.58, 32.89], [0.84, 3.99, 32.01], [0.84, 5.59, 31.12], [2.5, 3.99, 30.21], [0.84, 5.6, 29.33], [0.83, 4.0, 28.39], [2.5, 5.61, 27.72]], "relaxed_positions_A": [[2.5, 7.34, 6.76], [2.5, 0.73, 7.3], [2.5, 5.58, 7.32], [0.83, 8.26, 7.14], [0.83, 11.75, 7.66], [0.83, 2.61, 7.64], [2.5, 3.74, 7.73], [2.5, 9.91, 8.29], [0.83, 6.05, 9.11], [0.83, 12.22, 9.62], [2.5, 0.56, 9.82], [2.5, 4.25, 9.79], [2.5, 7.74, 10.15], [0.83, 10.41, 10.28], [0.83, 2.43, 10.38], [0.83, 8.5, 10.87], [2.5, 4.74, 11.67], [2.5, 10.81, 12.19], [2.5, 2.81, 12.27], [0.83, 5.5, 12.41], [0.83, 8.9, 12.79], [0.83, 12.67, 12.83], [2.5, 1.01, 13.01], [2.5, 7.11, 13.55], [0.83, 3.44, 14.17], [0.83, 9.54, 14.71], [2.5, 10.59, 14.89], [2.5, 1.65, 14.93], [2.5, 5.05, 15.31], [0.83, 7.74, 15.45], [0.83, 12.45, 15.53], [0.83, 5.81, 16.06], [2.5, 2.11, 16.82], [2.5, 8.18, 17.35], [2.5, 0.17, 17.43], [0.83, 2.86, 17.57], [0.83, 6.27, 17.95], [0.83, 10.03, 17.99], [2.5, 11.09, 18.16], [2.5, 4.47, 18.7], [0.83, 0.81, 19.33], [0.83, 6.9, 19.87], [2.5, 7.95, 20.05], [2.5, 11.72, 20.09], [2.5, 2.41, 20.46], [0.83, 5.1, 20.6], [0.83, 9.81, 20.68], [0.83, 3.13, 21.17], [2.5, 12.13, 22.01], [2.5, 5.23, 22.6], [2.5, 10.12, 22.6], [0.83, 0.11, 22.74], [0.83, 3.49, 23.05], [0.83, 7.3, 22.85], [2.5, 8.24, 22.68], [2.5, 1.85, 23.84], [0.83, 10.65, 24.57], [0.83, 4.24, 26.01], [2.5, 5.36, 25.29], [2.5, 8.96, 25.59], [2.5, 12.26, 25.49], [0.84, 2.34, 25.72], [0.83, 7.16, 25.34], [0.83, 0.52, 26.26], [0.83, 7.17, 45.14], [2.5, 8.76, 44.45], [2.5, 7.18, 43.51], [0.83, 8.76, 42.61], [2.5, 7.18, 41.73], [2.5, 8.76, 40.84], [0.84, 7.18, 39.97], [2.5, 8.77, 39.06], [2.5, 7.18, 38.1], [0.83, 8.77, 37.38], [2.5, 7.18, 35.54], [0.83, 8.77, 34.82], [0.83, 7.18, 33.85], [2.5, 8.77, 32.95], [0.83, 7.18, 32.05], [0.83, 8.76, 31.17], [2.5, 7.19, 30.25], [0.83, 8.76, 29.33], [0.83, 7.23, 28.35], [2.5, 8.85, 27.63], [0.83, 10.35, 45.14], [2.5, 11.94, 44.45], [2.5, 10.35, 43.51], [0.83, 11.94, 42.61], [2.5, 10.35, 41.73], [2.5, 11.94, 40.84], [0.84, 10.36, 39.97], [2.5, 11.94, 39.06], [2.5, 10.35, 38.1], [0.83, 11.94, 37.38], [2.5, 10.36, 35.54], [0.83, 11.94, 34.82], [0.83, 10.36, 33.85], [2.5, 11.95, 32.95], [0.83, 10.35, 32.06], [0.83, 11.94, 31.18], [2.5, 10.34, 30.31], [0.83, 11.93, 29.37], [0.83, 10.33, 28.46], [2.5, 11.89, 27.77], [0.83, 0.82, 45.14], [2.5, 2.41, 44.45], [2.5, 0.82, 43.51], [0.83, 2.41, 42.61], [2.5, 0.82, 41.73], [2.5, 2.41, 40.84], [0.84, 0.82, 39.97], [2.5, 2.41, 39.06], [2.5, 0.82, 38.1], [0.83, 2.41, 37.38], [2.5, 0.82, 35.54], [0.83, 2.41, 34.82], [0.83, 0.82, 33.85], [2.5, 2.41, 32.95], [0.83, 0.82, 32.06], [0.83, 2.41, 31.17], [2.5, 0.84, 30.27], [0.83, 2.41, 29.36], [0.83, 0.81, 28.47], [2.5, 2.42, 27.71], [0.83, 4.0, 45.14], [2.5, 5.58, 44.45], [2.5, 4.0, 43.51], [0.83, 5.59, 42.61], [2.5, 4.0, 41.73], [2.5, 5.59, 40.84], [0.84, 4.0, 39.97], [2.5, 5.59, 39.06], [2.5, 4.0, 38.1], [0.83, 5.59, 37.38], [2.5, 4.0, 35.54], [0.83, 5.59, 34.82], [0.83, 4.0, 33.85], [2.5, 5.59, 32.95], [0.83, 4.0, 32.05], [0.83, 5.59, 31.16], [2.5, 3.98, 30.26], [0.83, 5.6, 29.33], [0.83, 3.99, 28.42], [2.5, 5.59, 27.73]], "largest_force_eV_per_A": 0.04}, "notes_on_the_results": {"warnings": ["The Fermi level has reached r²SCAN's own conduction band, whose carriers hold it back, so the barriers are less sure. The edges are read just behind the relaxed atoms.", "The crystals have begun to react or mix, and the values include that. These atoms have lost at least half of their shortest bonds to their own crystal, and are bonded to the other: 1 O of SrZnO₂ (from Zn to Nb)."]}, "run_times": ["structure search with the learned potential PET-MAD and D3 (144 atoms): 223 s on 16 vCPUs (Intel Xeon).", "r²SCAN+rVV10 potentials and edges of a bulk crystal in our DFT code (16 atoms): 10 s on 16 vCPUs (Intel Xeon).", "HSE06 band edges of a bulk crystal in our DFT code (16 atoms): 8 s on 16 vCPUs (AMD EPYC).", "r²SCAN+rVV10 relaxation of a slab in our DFT code, 3 runs (64 to 144 atoms): 84 to 884 s each on 16 vCPUs (Intel Xeon).", "r²SCAN+rVV10 single point of a slab in our DFT code (144 atoms): 181 s on 60 vCPUs (AMD EPYC).", "r²SCAN+rVV10 single point of a slab in our DFT code, 3 runs (64 to 80 atoms): 125 to 204 s each on 16 vCPUs (Intel Xeon).", "r²SCAN+rVV10 relaxation of a slab in our DFT code, 3 runs (80 to 144 atoms): 552 to 5,562 s each on 16 vCPUs (Intel Xeon).", "r²SCAN+rVV10 single point of a slab in our DFT code (144 atoms): 1,020 s on 60 vCPUs (AMD EPYC)."]}